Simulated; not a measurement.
{"formula": "CsRb5O2", "space_group": "Amm2", "property": "Bader charges", "method": {"name": "r²SCAN+rVV10, with Bader's analysis of the density", "program": "our DFT code", "known_error": "In our tests on over 100 crystals, our DFT code's and VASP's mean charges of an element differed by 0.01 e in the median, and by about 0.3 e at most, in perchlorates, where our DFT code's match a calculation with all the electrons."}, "notes": ["Sites are numbered by element in the order of the structure's list, and are given only where an element's atoms differ by 0.05 e or more.", "A Bader charge is not an oxidation state: in a salt it's usually smaller, and in an alloy it also counts how the atoms share the space.", "Our own script averages the atoms' charges, and gives any maximum of the density on a bond between two like atoms of a non-metal or metalloid to those atoms.", "Electrons between the atoms, as in an electride, count as an atom's unless the density has a maximum there."], "structure": {"cell": {"a": 7.226, "b": 14.599, "c": 8.087}, "sites": [["Cs", "2a", 0, 0, 0], ["Rb", "2b", 0.5, 0, 0.4896], ["Rb", "4d", 0, 0.1214, 0.6127], ["Rb", "4e", 0.5, 0.1218, 0.8617], ["O", "4c", 0.2487, 0, 0.7382]], "relaxed_in": "r²SCAN+rVV10", "starting_structure": "a guess, made by putting other elements into another crystal's structure, and relaxing or resizing it with learned potentials"}, "values": {"mean_charges_e": {"Cs": 0.54, "Rb": 0.48, "O": -1.47}, "charges_of_unlike_sites_e": {"Rb1": 0.6, "Rb2": 0.55, "Rb3": 0.35}, "mean_basin_volumes_Å3": {"Cs": 65.5, "Rb": 63.6, "O": 21.5}}, "ground_state": {"method": "r²SCAN+rVV10", "program": "our DFT code", "energy_above_hull_meV_per_atom": 13, "magnetic_order": "none"}, "run_times": {"this_property": ["Our DFT code, r²SCAN+rVV10 single point with Bader charges (8 atoms, 216 k-points): 12 s on 16 vCPUs (AMD EPYC)."]}}